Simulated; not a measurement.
{"subject": "Diffusion of the O vacancy, at charge 0, along the Σ5 (310)[001] symmetric tilt boundary of MgO (rock salt)", "series": ["Vacancies, alone or with a guest, diffusing along the Σ5 (310)[001] symmetric tilt boundary of MgO (rock salt), in which the moving element or its charge changes", "Diffusion of the O vacancy, at charge 0, along grain boundaries of MgO (rock salt), in which the boundary changes"], "method": "Plane-wave PAW r²SCAN, at a cutoff of 540 eV, with no spin–orbit coupling, zero-point energy, tunnelling or entropy. The periodic cell has 392 sites and one defect, 10.7 Å from its images. Its size is fixed, as are the atoms at its second boundary, 17.8 Å away. The perfect crystal's cell has 128 sites, and meshes that are about as dense. A learned potential proposed the defect's forms and the hops between them, some of several atoms at once, within about 4.5 Å of the boundary. An optimiser of ours then relaxed on r²SCAN's forces the forms that might be lowest, and the forms and saddles of the lowest routes, aiming at 0.03 eV/Å, on 2 k-points and with a Gaussian smearing of 0.01 eV. Those runs had no spin. For some lesser hop it found only a path that stays under the route's top, and no saddle. Hops in which atoms pass from site to site in a ring round the cell were left out. Each relaxed hop was traced from end to end, in steps that move no atom by more than about 0.7 Å, so a short one may have no points but its ends and its top. No frequencies were calculated. Each energy is a single point on 2 k-points, with a search for lower electronic states, extrapolated from a smearing of 0.01 eV. In the hybrids that search is the program's lighter one. The other methods are such single points on r²SCAN's deciding structures, on 2 k-points, scaled to their own volume of MgO: HSE06 (510 eV, lengths × 0.9995), DD-PBE0 (510 eV, lengths × 0.9958) and PBEsol (510 eV, lengths × 1.0027). Lengths, charges and moments are r²SCAN's. DD-PBE0 is a dielectric-dependent hybrid, whose share of exact exchange, 0.333, is one over r²SCAN's electronic permittivity of the host. Levels are means over the k-points, counted from the perfect crystal's valence edge. One with little share near the defect is the host's. A route is a chain of hops that carries the defect on without end, at least partly along the named direction, and its migration barrier is its highest point over that defect's lowest form. Of the host's atoms only O was sent from site to site, so forms and routes with antisites weren't sought, though any that turned up count. They could raise or lower the barrier. The clean boundary has the crystal's composition, and a strongly bound defect may mean that a real one doesn't. Each migration barrier counts from the lowest state in its own cell, so where the boundary binds the mover it can have a higher one than the crystal and still carry more.", "known_errors": "In random cases with a gap, a second search, twice as hard and on another potential, changed the easiest direction's value by 0.14 eV on average (10% of the mean value), and by over 0.1 eV in 2 of 12, and the other direction's by 0.05 eV on average (3% of the mean value), and by over 0.1 eV in 1 of 10. In tests, mostly of metals' grain boundaries, a new search in a cell of about twice the area changed the easiest direction's value by 0.15 eV on average (8% of the mean value), and by over 0.1 eV in 7 of 12, and the other direction's by 0.13 eV on average (6% of the mean value), and by over 0.1 eV in 3 of 11. One ordered boundary or interface at 0 K isn't a real one, which is more disordered and has many routes.", "lab_check": "This sort missed its lab check, of migration barriers in oxides. The mean error of r²SCAN was 2.69 eV for 6 measured activation energies, none in HfO₂ (75% of their size, with all of ours too low). Differences between movers in one oxide were off by 2.33 eV, or 166% of their measured size. A measured one can include the cost of forming the defect, which a migration barrier doesn't.", "clean_boundary": {"method": "r²SCAN", "crystal": "rock salt", "sigma": 5, "disorientation_deg": 36.87, "energy_J_m2": 1.704, "excess_volume_A": 1.29, "work_of_separation_J_m2": 1.51, "roomiest_hole_radius_A": 2.68, "roomiest_hole_radius_in_the_bulk_A": 1.82, "repeat_in_coincidence_cells": 1, "found_by": "A search of 465 trials on interatomic potentials, ranked by the learned PET-MAD, varied the grains' slide, the boundary's number of atoms and its repeat, at the crystal's composition. r²SCAN relaxed the lowest candidates, and this is the lowest of those that ended soundly, or the simplest that ties with it."}, "gap_of_the_perfect_crystal_eV": {"r²SCAN": 5.69, "HSE06": 6.56, "DD-PBE0": 8.27, "PBEsol": 4.62}, "doubts": ["Some of these results are doubtful; see the notes after them."], "in_the_perfect_crystal": [{"defect": "the O vacancy", "searched": {"PET-MAD": {"starts": 5, "forms": 1, "paths": 3}, "r²SCAN": {"forms": 1, "paths": 1}}, "forms": [{"form": "A", "emptiest_O_site_before_it_was_emptied": {"neighbours_A": {"Mg": [2.1, 2.1, 2.1, 2.1, 2.1, 2.1]}, "next_atom_beyond_those_A": 2.97, "Voronoi_volume_A3": 9.3}, "nearest_atom_to_that_site_now_A": 2.12, "levels": {"r²SCAN": {"highest_filled": {"eV": 2.83, "share_near_the_defect": 0.94}, "lowest_empty": {"eV": 6.42, "share_near_the_defect": 0.19}}, "HSE06": {"highest_filled": {"eV": 3.23, "share_near_the_defect": 0.94}, "lowest_empty": {"eV": 7.31, "share_near_the_defect": 0.18}}}, "over_the_lowest_form_eV": {"r²SCAN": 0.0}}], "main_hops": [{"hop": 1, "between_forms": ["A", "A"], "atoms_that_move_A": [["O", 2.99]], "O_at_the_top": {"neighbours_A": {"Mg": [1.8, 1.8]}, "next_atom_beyond_those_A": 2.45, "Voronoi_volume_A3": 10.7, "Bader_charge_e": -1.86, "moment_muB": -0.0}, "levels": {"r²SCAN": {"highest_filled": {"eV": 3.78, "share_near_the_defect": 0.94}, "lowest_empty": {"eV": 5.75, "share_near_the_defect": 0.84}}, "HSE06": {"highest_filled": {"eV": 4.3, "share_near_the_defect": 0.94}, "lowest_empty": {"eV": 6.52, "share_near_the_defect": 0.86}}}, "top_over_its_two_ends_eV": {"r²SCAN": [4.68, 4.68]}, "top_over_the_lowest_form_eV": {"r²SCAN": 4.68}}], "lowest_route_in_any_direction": {"hops_in_a_repeat": 1, "repeat_A": 2.97, "highest_hop": 1, "migration_barrier_eV": {"r²SCAN": 4.68, "HSE06": 4.75, "DD-PBE0": 4.95, "PBEsol": 4.25}}}], "at_the_boundary": [{"defect": "the O vacancy", "searched": {"PET-MAD": {"starts": 44, "forms": 12, "paths": 155}, "r²SCAN": {"forms": 12, "paths": 8, "further_tops_looked_at": 15}}, "forms": [{"form": "A", "emptiest_O_site_before_it_was_emptied": {"height_A": 1.73, "neighbours_A": {"Mg": [1.99, 1.99, 2.1, 2.1, 2.13]}, "next_atom_beyond_those_A": 2.9, "Voronoi_volume_A3": 12.1}, "nearest_atom_to_that_site_now_A": 1.97, "levels": {"r²SCAN": {"highest_filled": {"eV": 2.49, "share_near_the_defect": 0.83}, "lowest_empty": {"eV": 4.43, "share_near_the_defect": 0.09}}, "HSE06": {"highest_filled": {"eV": 2.96, "share_near_the_defect": 0.84}, "lowest_empty": {"eV": 5.42, "share_near_the_defect": 0.1}}}, "over_the_lowest_form_eV": {"r²SCAN": 0.0}}, {"form": "B", "emptiest_O_site_before_it_was_emptied": {"height_A": 2.42, "neighbours_A": {"Mg": [2.0, 2.04, 2.08, 2.1, 2.1]}, "next_atom_beyond_those_A": 2.9, "Voronoi_volume_A3": 13.1}, "nearest_atom_to_that_site_now_A": 1.99, "levels": {"r²SCAN": {"highest_filled": {"eV": 2.7, "share_near_the_defect": 0.88}, "lowest_empty": {"eV": 4.43, "share_near_the_defect": 0.0}}, "HSE06": {"highest_filled": {"eV": 3.18, "share_near_the_defect": 0.89}, "lowest_empty": {"eV": 5.43, "share_near_the_defect": 0.08}}}, "over_the_lowest_form_eV": {"r²SCAN": 0.03}}, {"form": "C", "emptiest_O_site_before_it_was_emptied": {"height_A": 0.92, "neighbours_A": {"Mg": [1.97, 2.02, 2.06, 2.1, 2.1]}, "next_atom_beyond_those_A": 2.89, "Voronoi_volume_A3": 11.7}, "nearest_atom_to_that_site_now_A": 1.94, "levels": {"r²SCAN": {"highest_filled": {"eV": 2.68, "share_near_the_defect": 0.88}, "lowest_empty": {"eV": 4.43, "share_near_the_defect": 0.11}}}, "over_the_lowest_form_eV": {"r²SCAN": 0.06}}, {"form": "D", "emptiest_O_site_before_it_was_emptied": {"height_A": 1.06, "neighbours_A": {"Mg": [1.97, 2.02, 2.06, 2.1, 2.1]}, "next_atom_beyond_those_A": 2.89, "Voronoi_volume_A3": 11.7}, "nearest_atom_to_that_site_now_A": 1.94, "levels": {"r²SCAN": {"highest_filled": {"eV": 2.67, "share_near_the_defect": 0.87}, "lowest_empty": {"eV": 4.42, "share_near_the_defect": 0.11}}}, "over_the_lowest_form_eV": {"r²SCAN": 0.06}}, {"form": "E", "emptiest_O_site_before_it_was_emptied": {"height_A": 2.93, "neighbours_A": {"Mg": [2.07, 2.09, 2.1, 2.1, 2.16, 2.2]}, "next_atom_beyond_those_A": 2.94, "Voronoi_volume_A3": 9.6}, "nearest_atom_to_that_site_now_A": 2.08, "levels": {"r²SCAN": {"highest_filled": {"eV": 2.5, "share_near_the_defect": 0.92}, "lowest_empty": {"eV": 4.45, "share_near_the_defect": 0.0}}}, "over_the_lowest_form_eV": {"r²SCAN": 0.36}}, {"form": "F", "emptiest_O_site_before_it_was_emptied": {"height_A": 3.72, "neighbours_A": {"Mg": [2.08, 2.09, 2.1, 2.1, 2.12, 2.17]}, "next_atom_beyond_those_A": 2.9, "Voronoi_volume_A3": 9.4}, "nearest_atom_to_that_site_now_A": 2.09, "levels": {"r²SCAN": {"highest_filled": {"eV": 2.87, "share_near_the_defect": 0.92}, "lowest_empty": {"eV": 4.45, "share_near_the_defect": 0.01}}}, "over_the_lowest_form_eV": {"r²SCAN": 0.57}}, {"form": "G", "emptiest_O_site_before_it_was_emptied": {"height_A": 4.41, "neighbours_A": {"Mg": [2.05, 2.08, 2.09, 2.1, 2.1, 2.11]}, "next_atom_beyond_those_A": 2.94, "Voronoi_volume_A3": 9.1}, "nearest_atom_to_that_site_now_A": 2.05, "levels": {"r²SCAN": {"highest_filled": {"eV": 2.75, "share_near_the_defect": 0.93}, "lowest_empty": {"eV": 4.45, "share_near_the_defect": 0.01}}}, "over_the_lowest_form_eV": {"r²SCAN": 0.62}}], "main_hops": [{"hop": 1, "between_forms": ["D", "C"], "atoms_that_move_A": [["O", 2.91]], "O_at_the_top": {"height_A": 0.07, "neighbours_A": {"Mg": [1.88, 1.88, 2.06, 2.06]}, "next_atom_beyond_those_A": 2.5, "Voronoi_volume_A3": 11.7, "Bader_charge_e": -1.99, "moment_muB": -0.0}, "levels": {"r²SCAN": {"highest_filled": {"eV": 3.33, "share_near_the_defect": 0.67}, "lowest_empty": {"eV": 4.37, "share_near_the_defect": 0.2}}, "HSE06": {"highest_filled": {"eV": 3.93, "share_near_the_defect": 0.68}, "lowest_empty": {"eV": 5.29, "share_near_the_defect": 0.23}}}, "top_over_its_two_ends_eV": {"r²SCAN": [2.9, 2.9]}, "top_over_the_lowest_form_eV": {"r²SCAN": 2.96}}, {"hop": 2, "between_forms": ["D", "C"], "atoms_that_move_A": [["O", 2.91]], "O_at_the_top": {"height_A": 0.07, "neighbours_A": {"Mg": [1.88, 1.88, 2.05, 2.06]}, "next_atom_beyond_those_A": 2.51, "Voronoi_volume_A3": 11.7, "Bader_charge_e": -1.99, "moment_muB": -0.0}, "levels": {"r²SCAN": {"highest_filled": {"eV": 3.33, "share_near_the_defect": 0.67}, "lowest_empty": {"eV": 4.37, "share_near_the_defect": 0.2}}, "HSE06": {"highest_filled": {"eV": 3.94, "share_near_the_defect": 0.68}, "lowest_empty": {"eV": 5.29, "share_near_the_defect": 0.23}}}, "top_over_its_two_ends_eV": {"r²SCAN": [2.9, 2.9]}, "top_over_the_lowest_form_eV": {"r²SCAN": 2.96}}, {"hop": 3, "between_forms": ["A", "B"], "atoms_that_move_A": [["O", 2.93]], "O_at_the_top": {"height_A": 0.98, "neighbours_A": {"Mg": [1.87, 1.88]}, "next_atom_beyond_those_A": 2.91, "Voronoi_volume_A3": 19.5, "moment_muB": 0.04}, "levels": {"r²SCAN": {"highest_filled": {"eV": 3.34, "share_near_the_defect": 0.86}, "lowest_empty": {"eV": 4.39, "share_near_the_defect": 0.19}}}, "top_over_its_two_ends_eV": {"r²SCAN": [3.24, 3.22]}, "top_over_the_lowest_form_eV": {"r²SCAN": 3.24}}, {"hop": 4, "between_forms": ["A", "D"], "atoms_that_move_A": [["O", 2.9]], "O_at_the_top": {"height_A": 1.02, "neighbours_A": {"Mg": [1.81, 1.86]}, "next_atom_beyond_those_A": 2.27, "Voronoi_volume_A3": 13.8, "Bader_charge_e": -2.02, "moment_muB": -0.01}, "levels": {"r²SCAN": {"highest_filled": {"eV": 3.3, "share_near_the_defect": 0.77}, "lowest_empty": {"eV": 4.25, "share_near_the_defect": 0.47}}, "HSE06": {"highest_filled": {"eV": 3.93, "share_near_the_defect": 0.78}, "lowest_empty": {"eV": 5.11, "share_near_the_defect": 0.52}}}, "top_over_its_two_ends_eV": {"r²SCAN": [3.31, 3.25]}, "top_over_the_lowest_form_eV": {"r²SCAN": 3.31}}], "lowest_route_along_[001]": {"hops_in_a_repeat": 2, "repeat_A": {"[001]": 4.2, "[1-30]": 0.0}, "highest_hop": 2, "migration_barrier_eV": {"r²SCAN": 2.96, "HSE06": 3.03, "DD-PBE0": 3.17, "PBEsol": 2.65}}, "lowest_route_along_[1-30]": {"hops_in_a_repeat": 3, "repeat_A": {"[001]": 4.2, "[1-30]": 6.65}, "highest_hop": 4, "migration_barrier_eV": {"r²SCAN": 3.31, "HSE06": 3.44, "DD-PBE0": 3.61, "PBEsol": 2.95}}}], "result": {"in the perfect crystal": {"migration_barrier_eV": {"r²SCAN": 4.68, "HSE06": 4.75, "DD-PBE0": 4.95, "PBEsol": 4.25}}, "along [001]": {"migration_barrier_eV": {"r²SCAN": 2.96, "HSE06": 3.03, "DD-PBE0": 3.17, "PBEsol": 2.65}}, "along [1-30]": {"migration_barrier_eV": {"r²SCAN": 3.31, "HSE06": 3.44, "DD-PBE0": 3.61, "PBEsol": 2.95}}, "segregation_energy_eV_negative_if_bound": {"r²SCAN": -0.67, "HSE06": -0.6, "DD-PBE0": -0.61, "PBEsol": -0.61}, "easiest_top_over_the_lowest_state_in_the_perfect_crystal_eV": {"r²SCAN": 2.29, "HSE06": 2.43, "DD-PBE0": 2.55, "PBEsol": 2.04}, "easiest_direction_less_the_perfect_crystal_eV": {"r²SCAN": -1.71, "HSE06": -1.72, "DD-PBE0": -1.78, "PBEsol": -1.59}, "agreement": "The methods agree on the sign. In r²SCAN, HSE06, DD-PBE0 and PBEsol the migration barrier is lower along the boundary. They span 0.19 eV, or 11% of the largest.", "with_the_segregation_energy_counted": {"about": "That difference plus the segregation energy is the change in the activation energy of the flux that this defect carries, while it's dilute and in equilibrium with the perfect crystal. A strongly bound one soon fills its sites, and then gains less. Another defect may carry more.", "easiest_direction_less_the_perfect_crystal_eV": {"r²SCAN": -2.39, "HSE06": -2.32, "DD-PBE0": -2.4, "PBEsol": -2.2}, "agreement": "The methods agree on the sign. In r²SCAN, HSE06, DD-PBE0 and PBEsol that flux has a lower activation energy along the boundary. They span 0.20 eV, or 8% of the largest."}, "log10_rates": {"about": "The common logarithm of (kT/h) exp(−E/kT), per second, with that migration barrier as E. The prefactor is assumed, and entropies and correlation are left out, so it may be off by a few powers of ten. It's for a defect that is already there.", "at_400_C": {"easiest direction": {"r²SCAN": -9.0, "HSE06": -9.5, "DD-PBE0": -10.6, "PBEsol": -6.7, "spread": 3.9}, "perfect crystal": {"r²SCAN": -21.9, "HSE06": -22.4, "DD-PBE0": -23.9, "PBEsol": -18.7, "spread": 5.2}}, "at_1000_C": {"easiest direction": {"r²SCAN": 1.7, "HSE06": 1.4, "DD-PBE0": 0.9, "PBEsol": 2.9, "spread": 2.0}, "perfect crystal": {"r²SCAN": -5.1, "HSE06": -5.4, "DD-PBE0": -6.2, "PBEsol": -3.4, "spread": 2.8}}}}, "structures": {"of": "the O vacancy, at the boundary, relaxed in r²SCAN", "cell_A": [[8.4075, 6.6467, 0.0], [-8.4075, 6.6467, 0.0], [-2.1019, -1.9943, 35.1555]], "boundary_at_z_A": 17.58, "symbols": "Mg Mg Mg Mg Mg Mg Mg Mg Mg Mg Mg Mg Mg Mg Mg Mg O O O O O O O O O O O O O O O O Mg Mg Mg Mg Mg Mg Mg Mg Mg Mg Mg Mg Mg Mg Mg Mg Mg Mg Mg Mg Mg Mg Mg Mg Mg Mg Mg Mg Mg Mg Mg Mg Mg Mg Mg Mg Mg Mg Mg Mg Mg Mg Mg Mg Mg Mg Mg Mg Mg Mg Mg Mg Mg Mg Mg Mg Mg Mg Mg Mg Mg Mg Mg Mg Mg Mg Mg Mg Mg Mg Mg Mg Mg Mg Mg Mg Mg Mg Mg Mg Mg Mg Mg Mg Mg Mg Mg Mg Mg Mg Mg Mg Mg Mg Mg Mg Mg Mg Mg Mg Mg Mg Mg Mg Mg Mg Mg Mg Mg Mg Mg Mg Mg Mg Mg Mg Mg Mg Mg Mg Mg Mg Mg Mg Mg Mg Mg Mg Mg Mg Mg Mg Mg Mg Mg Mg Mg Mg Mg Mg Mg Mg Mg Mg Mg Mg Mg Mg Mg Mg Mg Mg Mg Mg Mg Mg Mg Mg Mg Mg Mg Mg Mg Mg Mg Mg Mg Mg Mg Mg Mg Mg Mg Mg Mg Mg Mg Mg Mg Mg O O O O O O O O O O O O O O O O O O O O O O O O O O O O O O O O O O O O O O O O O O O O O O O O O O O O O O O O O O O O O O O O O O O O O O O O O O O O O O O O O O O O O O O O O O O O O O O O O O O O O O O O O O O O O O O O O O O O O O O O O O O O O O O O O O O O O O O O O O O O O O O O O O O O O O O O O O O O O O O O O O O O O O O O O O O O O O O O O O O", "lowest_form_A": [[-2.1, 7.08, 0.72], [-4.2, 11.87, 1.44], [-4.2, 9.88, 33.19], [-2.1, 5.09, 33.92], [2.1, 0.43, 0.72], [0.0, 5.23, 1.44], [0.0, 3.23, 33.19], [2.1, -1.56, 33.92], [2.1, 7.08, 0.72], [0.0, 11.87, 1.44], [0.0, 9.88, 33.19], [2.1, 5.09, 33.92], [6.31, 7.08, 0.72], [4.2, 11.87, 1.44], [4.2, 9.88, 33.19], [6.31, 5.09, 33.92], [-4.2, 7.12, 0.73], [-2.1, 11.86, 1.4], [-2.1, 9.86, 33.23], [-4.2, 5.13, 33.91], [0.0, 0.47, 0.73], [2.1, 5.21, 1.4], [2.1, 3.22, 33.23], [0.0, -1.52, 33.91], [0.0, 7.12, 0.73], [2.1, 11.86, 1.4], [2.1, 9.86, 33.23], [0.0, 5.13, 33.91], [4.2, 7.12, 0.73], [6.31, 11.86, 1.4], [6.31, 9.86, 33.23], [4.2, 5.13, 33.91], [-2.1, 10.0, 2.13], [-4.2, 8.0, 2.59], [-2.1, 12.62, 3.39], [-4.2, 10.62, 4.07], [-2.1, 8.63, 4.7], [-4.2, 6.65, 5.35], [-2.1, 11.3, 6.04], [-4.2, 9.3, 6.7], [-2.1, 7.31, 7.36], [-4.2, 11.96, 8.03], [-2.1, 9.97, 8.69], [-4.2, 7.97, 9.36], [-2.1, 12.63, 10.02], [-4.2, 10.64, 10.69], [-2.1, 8.64, 11.34], [-4.2, 6.64, 12.03], [-2.1, 11.3, 12.68], [-4.2, 9.31, 13.32], [-2.11, 7.32, 14.0], [-4.2, 11.94, 14.8], [-2.1, 9.94, 15.26], [-4.2, 8.09, 16.0], [-2.1, 6.21, 16.66], [-4.2, 6.24, 18.62], [-2.03, 8.09, 19.32], [-4.2, 9.94, 19.98], [-2.1, 11.94, 20.5], [-4.2, 7.3, 21.36], [-2.1, 9.32, 21.97], [-4.2, 11.3, 22.6], [-2.1, 6.64, 23.27], [-4.2, 8.64, 23.96], [-2.1, 10.64, 24.61], [-4.2, 5.98, 25.28], [-2.1, 7.97, 25.94], [-4.2, 9.97, 26.61], [-2.1, 5.32, 27.27], [-4.2, 7.31, 27.94], [-2.1, 9.3, 28.59], [-4.2, 11.31, 29.28], [-2.1, 6.64, 29.93], [-4.2, 8.63, 30.57], [-2.1, 10.63, 31.25], [-4.2, 6.0, 32.05], [-2.1, 8.01, 32.51], [2.1, 3.35, 2.13], [0.0, 1.35, 2.59], [2.1, 5.98, 3.39], [0.0, 3.98, 4.07], [2.1, 1.99, 4.7], [0.0, 0.01, 5.35], [2.1, 4.65, 6.04], [0.0, 2.65, 6.7], [2.1, 0.66, 7.36], [0.0, 5.32, 8.03], [2.1, 3.32, 8.69], [0.0, 1.33, 9.36], [2.1, 5.98, 10.02], [0.0, 3.99, 10.69], [2.1, 1.99, 11.34], [0.0, -0.01, 12.03], [2.1, 4.66, 12.68], [0.0, 2.67, 13.32], [2.11, 0.67, 14.0], [0.0, 5.29, 14.8], [2.1, 3.29, 15.26], [-0.0, 1.42, 15.93], [2.1, -0.43, 16.66], [-0.02, -0.44, 18.62], [2.03, 1.44, 19.32], [-0.02, 3.3, 20.04], [2.1, 5.3, 20.5], [-0.01, 0.67, 21.3], [2.1, 2.67, 21.97], [0.0, 4.66, 22.61], [2.09, -0.01, 23.27], [-0.0, 2.0, 23.96], [2.1, 3.99, 24.61], [-0.0, -0.67, 25.28], [2.1, 1.33, 25.94], [0.0, 3.33, 26.61], [2.1, -1.33, 27.27], [0.0, 0.66, 27.94], [2.1, 2.66, 28.59], [0.0, 4.66, 29.28], [2.1, -0.01, 29.93], [0.0, 1.98, 30.57], [2.1, 3.98, 31.25], [0.0, -0.64, 32.05], [2.1, 1.36, 32.51], [2.1, 10.0, 2.13], [0.0, 8.0, 2.59], [2.1, 12.62, 3.39], [0.0, 10.62, 4.07], [2.1, 8.63, 4.7], [0.0, 6.65, 5.35], [2.1, 11.3, 6.04], [0.0, 9.3, 6.7], [2.1, 7.31, 7.36], [0.0, 11.96, 8.03], [2.1, 9.97, 8.69], [0.0, 7.97, 9.36], [2.1, 12.63, 10.02], [0.0, 10.64, 10.69], [2.1, 8.64, 11.34], [0.0, 6.64, 12.03], [2.1, 11.3, 12.68], [-0.0, 9.31, 13.32], [2.1, 7.31, 14.0], [0.0, 11.94, 14.8], [2.1, 9.94, 15.26], [0.0, 8.06, 15.93], [2.1, 6.21, 16.66], [0.02, 6.21, 18.62], [2.11, 8.07, 19.35], [0.02, 9.95, 20.04], [2.1, 11.96, 20.5], [0.01, 7.32, 21.3], [2.11, 9.32, 21.98], [0.0, 11.31, 22.61], [2.1, 6.64, 23.27], [0.0, 8.64, 23.96], [2.1, 10.64, 24.61], [0.0, 5.98, 25.28], [2.1, 7.97, 25.94], [0.0, 9.97, 26.61], [2.1, 5.32, 27.27], [0.0, 7.31, 27.94], [2.1, 9.3, 28.59], [0.0, 11.31, 29.28], [2.1, 6.64, 29.93], [0.0, 8.63, 30.57], [2.1, 10.63, 31.25], [0.0, 6.0, 32.05], [2.1, 8.01, 32.51], [6.31, 10.0, 2.13], [4.2, 8.0, 2.59], [6.31, 12.62, 3.39], [4.2, 10.62, 4.07], [6.31, 8.63, 4.7], [4.2, 6.65, 5.35], [6.31, 11.3, 6.04], [4.2, 9.3, 6.7], [6.31, 7.31, 7.36], [4.2, 11.96, 8.03], [6.31, 9.97, 8.69], [4.2, 7.97, 9.36], [6.3, 12.63, 10.02], [4.2, 10.64, 10.69], [6.31, 8.64, 11.34], [4.2, 6.64, 12.03], [6.31, 11.3, 12.68], [4.2, 9.32, 13.32], [6.3, 7.31, 14.0], [4.2, 11.94, 14.8], [6.3, 9.94, 15.26], [4.2, 8.06, 15.94], [6.3, 6.21, 16.66], [4.2, 6.21, 18.62], [6.3, 8.07, 19.35], [4.2, 9.95, 20.04], [6.3, 11.96, 20.5], [4.2, 7.32, 21.3], [6.3, 9.32, 21.98], [4.2, 11.3, 22.62], [6.3, 6.64, 23.27], [4.2, 8.64, 23.96], [6.31, 10.64, 24.61], [4.2, 5.98, 25.27], [6.3, 7.97, 25.94], [4.2, 9.97, 26.61], [6.3, 5.32, 27.27], [4.2, 7.31, 27.94], [6.31, 9.3, 28.59], [4.2, 11.31, 29.28], [6.31, 6.64, 29.93], [4.2, 8.63, 30.57], [6.31, 10.63, 31.25], [4.2, 6.0, 32.05], [6.31, 8.01, 32.51], [-4.2, 9.98, 2.08], [-2.1, 7.99, 2.6], [-4.2, 12.63, 3.39], [-2.1, 10.63, 4.07], [-4.2, 8.63, 4.69], [-2.1, 6.65, 5.36], [-4.2, 11.3, 6.04], [-2.1, 9.3, 6.7], [-4.2, 7.31, 7.36], [-2.1, 11.97, 8.03], [-4.2, 9.97, 8.69], [-2.1, 7.97, 9.36], [-4.2, 12.63, 10.02], [-2.1, 10.64, 10.68], [-4.2, 8.64, 11.34], [-2.1, 6.64, 12.03], [-4.2, 11.31, 12.69], [-2.1, 9.31, 13.31], [-4.2, 7.31, 14.0], [-2.1, 11.95, 14.78], [-4.2, 9.96, 15.29], [-2.09, 8.07, 15.97], [-4.2, 6.16, 16.66], [-2.1, 6.19, 18.64], [-2.08, 9.96, 20.0], [-4.2, 11.94, 20.51], [-2.1, 7.32, 21.3], [-4.2, 9.3, 21.97], [-2.1, 11.3, 22.6], [-4.2, 6.64, 23.28], [-2.1, 8.64, 23.95], [-4.2, 10.64, 24.61], [-2.1, 5.98, 25.27], [-4.2, 7.97, 25.94], [-2.1, 9.97, 26.6], [-4.2, 5.32, 27.27], [-2.1, 7.31, 27.93], [-4.2, 9.31, 28.59], [-2.1, 11.31, 29.28], [-4.2, 6.64, 29.94], [-2.1, 8.63, 30.56], [-4.2, 10.63, 31.24], [-2.1, 6.0, 32.03], [-4.2, 7.98, 32.55], [0.0, 3.33, 2.08], [2.1, 1.34, 2.6], [0.0, 5.98, 3.39], [2.1, 3.98, 4.07], [0.0, 1.99, 4.69], [2.1, 0.01, 5.36], [0.0, 4.65, 6.04], [2.1, 2.65, 6.7], [0.0, 0.66, 7.36], [2.1, 5.32, 8.03], [0.0, 3.32, 8.69], [2.1, 1.32, 9.36], [0.0, 5.98, 10.02], [2.1, 3.99, 10.68], [-0.0, 1.99, 11.34], [2.1, -0.01, 12.03], [0.0, 4.66, 12.69], [2.1, 2.66, 13.31], [-0.0, 0.66, 13.99], [2.1, 5.3, 14.78], [-0.0, 3.31, 15.3], [2.09, 1.43, 15.97], [-0.0, -0.48, 16.66], [2.1, -0.45, 18.64], [-0.02, 1.44, 19.32], [2.08, 3.31, 20.0], [-0.0, 5.31, 20.51], [2.1, 0.67, 21.3], [-0.01, 2.67, 21.99], [2.1, 4.66, 22.6], [-0.0, -0.01, 23.27], [2.1, 1.99, 23.95], [0.0, 3.99, 24.61], [2.1, -0.66, 25.27], [0.0, 1.33, 25.94], [2.1, 3.32, 26.6], [-0.0, -1.33, 27.27], [2.1, 0.66, 27.93], [0.0, 2.66, 28.59], [2.1, 4.66, 29.28], [0.0, -0.01, 29.94], [2.1, 1.99, 30.56], [0.0, 3.99, 31.24], [2.1, -0.65, 32.03], [0.0, 1.34, 32.55], [0.0, 9.98, 2.08], [2.1, 7.99, 2.6], [0.0, 12.63, 3.39], [2.1, 10.63, 4.07], [0.0, 8.63, 4.69], [2.1, 6.65, 5.36], [0.0, 11.3, 6.04], [2.1, 9.3, 6.7], [0.0, 7.31, 7.36], [2.1, 11.97, 8.03], [0.0, 9.97, 8.69], [2.1, 7.97, 9.36], [0.0, 12.63, 10.02], [2.1, 10.64, 10.68], [0.0, 8.64, 11.34], [2.1, 6.64, 12.03], [0.0, 11.3, 12.69], [2.1, 9.31, 13.31], [0.0, 7.31, 13.99], [2.1, 11.95, 14.78], [0.0, 9.96, 15.3], [2.1, 8.08, 15.98], [0.0, 6.17, 16.66], [2.1, 6.17, 18.64], [0.02, 8.09, 19.32], [2.11, 9.97, 20.0], [0.0, 11.96, 20.51], [2.11, 7.31, 21.3], [0.01, 9.31, 21.99], [2.1, 11.31, 22.61], [0.0, 6.64, 23.27], [2.1, 8.64, 23.96], [0.0, 10.64, 24.61], [2.1, 5.98, 25.27], [0.0, 7.97, 25.94], [2.1, 9.97, 26.61], [0.0, 5.32, 27.27], [2.1, 7.31, 27.93], [0.0, 9.31, 28.59], [2.1, 11.31, 29.28], [0.0, 6.64, 29.94], [2.1, 8.63, 30.56], [0.0, 10.63, 31.24], [2.1, 6.0, 32.03], [0.0, 7.98, 32.55], [4.2, 9.98, 2.08], [6.31, 7.99, 2.6], [4.2, 12.63, 3.39], [6.31, 10.63, 4.07], [4.2, 8.63, 4.69], [6.31, 6.65, 5.36], [4.2, 11.3, 6.04], [6.31, 9.3, 6.7], [4.2, 7.31, 7.36], [6.31, 11.97, 8.03], [4.2, 9.97, 8.69], [6.31, 7.97, 9.36], [4.2, 12.63, 10.02], [6.31, 10.64, 10.68], [4.2, 8.64, 11.34], [6.3, 6.64, 12.03], [4.2, 11.3, 12.69], [6.3, 9.31, 13.31], [4.2, 7.31, 13.99], [6.31, 11.95, 14.78], [4.2, 9.96, 15.3], [6.3, 8.08, 15.98], [4.2, 6.18, 16.66], [6.3, 6.17, 18.64], [4.2, 8.08, 19.32], [6.3, 9.97, 20.0], [4.2, 11.97, 20.51], [6.3, 7.31, 21.3], [4.2, 9.32, 21.99], [6.3, 11.31, 22.61], [4.2, 6.64, 23.27], [6.3, 8.64, 23.96], [4.2, 10.64, 24.62], [6.3, 5.98, 25.27], [4.2, 7.97, 25.94], [6.31, 9.97, 26.61], [4.2, 5.32, 27.27], [6.3, 7.31, 27.93], [4.2, 9.31, 28.59], [6.31, 11.31, 29.28], [4.2, 6.64, 29.94], [6.31, 8.63, 30.56], [4.2, 10.63, 31.24], [6.31, 6.0, 32.03], [4.2, 7.98, 32.55]], "top_of_the_easiest_route_A": [[-2.1, 7.08, 0.72], [-4.2, 11.87, 1.44], [-4.2, 9.88, 33.19], [-2.1, 5.09, 33.92], [2.1, 0.43, 0.72], [0.0, 5.23, 1.44], [0.0, 3.23, 33.19], [2.1, -1.56, 33.92], [2.1, 7.08, 0.72], [0.0, 11.87, 1.44], [0.0, 9.88, 33.19], [2.1, 5.09, 33.92], [6.31, 7.08, 0.72], [4.2, 11.87, 1.44], [4.2, 9.88, 33.19], [6.31, 5.09, 33.92], [-4.2, 7.12, 0.73], [-2.1, 11.86, 1.4], [-2.1, 9.86, 33.23], [-4.2, 5.13, 33.91], [0.0, 0.47, 0.73], [2.1, 5.21, 1.4], [2.1, 3.22, 33.23], [0.0, -1.52, 33.91], [0.0, 7.12, 0.73], [2.1, 11.86, 1.4], [2.1, 9.86, 33.23], [0.0, 5.13, 33.91], [4.2, 7.12, 0.73], [6.31, 11.86, 1.4], [6.31, 9.86, 33.23], [4.2, 5.13, 33.91], [-2.11, 10.0, 2.12], [-4.21, 8.0, 2.58], [-2.12, 12.62, 3.38], [-4.22, 10.62, 4.05], [-2.12, 8.63, 4.69], [-4.23, 6.65, 5.34], [-2.13, 11.3, 6.03], [-4.24, 9.3, 6.68], [-2.14, 7.31, 7.34], [-4.24, 11.96, 8.01], [-2.14, 9.97, 8.67], [-4.25, 7.97, 9.33], [-2.15, 12.63, 10.0], [-4.25, 10.64, 10.65], [-2.16, 8.64, 11.3], [-4.28, 6.63, 11.99], [-2.15, 11.31, 12.64], [-4.28, 9.32, 13.27], [-2.19, 7.32, 13.92], [-4.24, 11.96, 14.75], [-2.21, 9.96, 15.18], [-4.3, 8.1, 15.87], [-2.31, 6.22, 16.55], [-4.36, 6.18, 18.61], [-1.88, 8.12, 19.21], [-4.12, 9.9, 20.02], [-2.04, 11.94, 20.52], [-4.12, 7.31, 21.27], [-2.03, 9.3, 21.97], [-4.14, 11.29, 22.63], [-2.05, 6.64, 23.3], [-4.15, 8.63, 23.96], [-2.06, 10.63, 24.63], [-4.16, 5.98, 25.3], [-2.06, 7.97, 25.96], [-4.16, 9.96, 26.62], [-2.07, 5.32, 27.29], [-4.17, 7.3, 27.95], [-2.07, 9.3, 28.6], [-4.18, 11.3, 29.29], [-2.08, 6.64, 29.95], [-4.18, 8.63, 30.58], [-2.09, 10.63, 31.26], [-4.19, 6.0, 32.05], [-2.09, 8.0, 32.52], [2.09, 3.35, 2.12], [-0.01, 1.35, 2.58], [2.09, 5.98, 3.38], [-0.02, 3.98, 4.05], [2.08, 1.98, 4.69], [-0.02, 0.0, 5.34], [2.07, 4.65, 6.03], [-0.03, 2.65, 6.68], [2.07, 0.66, 7.34], [-0.04, 5.32, 8.01], [2.06, 3.32, 8.67], [-0.05, 1.32, 9.33], [2.05, 5.98, 10.0], [-0.05, 3.99, 10.65], [2.04, 1.99, 11.31], [-0.06, -0.02, 12.0], [2.06, 4.65, 12.63], [-0.06, 2.65, 13.27], [2.03, 0.67, 13.96], [-0.07, 5.24, 14.62], [2.02, 3.31, 15.24], [-0.05, 1.44, 15.91], [2.03, -0.42, 16.64], [-0.0, -0.43, 18.64], [2.11, 1.43, 19.36], [0.04, 3.32, 20.0], [2.2, 5.28, 20.55], [0.05, 0.68, 21.32], [2.16, 2.66, 21.98], [0.08, 4.64, 22.65], [2.16, -0.0, 23.28], [0.06, 1.99, 23.98], [2.16, 3.98, 24.63], [0.05, -0.67, 25.3], [2.15, 1.32, 25.96], [0.04, 3.32, 26.63], [2.14, -1.33, 27.29], [0.03, 0.66, 27.95], [2.13, 2.65, 28.6], [0.02, 4.66, 29.29], [2.12, -0.01, 29.95], [0.02, 1.98, 30.58], [2.12, 3.98, 31.26], [0.01, -0.64, 32.05], [2.11, 1.36, 32.52], [2.09, 10.0, 2.12], [-0.01, 8.0, 2.58], [2.09, 12.62, 3.38], [-0.02, 10.62, 4.06], [2.08, 8.63, 4.69], [-0.02, 6.65, 5.34], [2.07, 11.29, 6.03], [-0.03, 9.3, 6.68], [2.07, 7.31, 7.34], [-0.04, 11.96, 8.01], [2.06, 9.96, 8.68], [-0.04, 7.97, 9.34], [2.05, 12.62, 10.0], [-0.05, 10.63, 10.67], [2.04, 8.63, 11.33], [-0.06, 6.64, 12.0], [2.03, 11.29, 12.67], [-0.07, 9.3, 13.32], [2.01, 7.31, 14.03], [-0.06, 11.94, 14.78], [2.01, 9.9, 15.27], [-0.23, 8.12, 16.09], [2.26, 6.18, 16.68], [0.21, 6.22, 18.75], [2.2, 8.1, 19.43], [0.11, 9.96, 20.12], [2.13, 11.96, 20.54], [0.09, 7.32, 21.37], [2.17, 9.32, 22.02], [0.05, 11.31, 22.66], [2.17, 6.63, 23.3], [0.05, 8.64, 24.0], [2.15, 10.64, 24.64], [0.05, 5.98, 25.3], [2.15, 7.97, 25.96], [0.04, 9.97, 26.63], [2.14, 5.31, 27.29], [0.03, 7.3, 27.95], [2.13, 9.3, 28.61], [0.02, 11.3, 29.29], [2.12, 6.64, 29.95], [0.02, 8.63, 30.58], [2.12, 10.63, 31.26], [0.01, 6.0, 32.05], [2.11, 8.0, 32.52], [6.3, 10.0, 2.12], [4.19, 8.0, 2.58], [6.29, 12.62, 3.38], [4.18, 10.62, 4.06], [6.28, 8.63, 4.69], [4.18, 6.65, 5.34], [6.28, 11.3, 6.03], [4.17, 9.3, 6.68], [6.27, 7.31, 7.34], [4.16, 11.96, 8.01], [6.26, 9.96, 8.67], [4.16, 7.97, 9.34], [6.25, 12.62, 10.0], [4.14, 10.63, 10.66], [6.25, 8.63, 11.32], [4.14, 6.64, 12.01], [6.23, 11.29, 12.65], [4.14, 9.3, 13.31], [6.26, 7.32, 13.98], [4.11, 11.92, 14.74], [6.26, 9.96, 15.3], [4.19, 8.08, 15.94], [6.3, 6.22, 16.66], [4.28, 6.22, 18.66], [6.35, 8.09, 19.38], [4.28, 9.96, 20.06], [6.37, 11.89, 20.68], [4.28, 7.32, 21.34], [6.37, 9.3, 22.02], [4.25, 11.3, 22.67], [6.36, 6.63, 23.3], [4.26, 8.64, 23.99], [6.36, 10.63, 24.64], [4.25, 5.97, 25.3], [6.35, 7.97, 25.96], [4.24, 9.97, 26.63], [6.34, 5.31, 27.29], [4.24, 7.3, 27.95], [6.34, 9.3, 28.6], [4.23, 11.3, 29.3], [6.33, 6.64, 29.95], [4.22, 8.63, 30.58], [6.32, 10.63, 31.26], [4.21, 6.0, 32.05], [6.32, 8.0, 32.52], [-4.21, 9.98, 2.07], [-2.11, 7.99, 2.6], [-4.22, 12.63, 3.38], [-2.12, 10.62, 4.06], [-4.22, 8.63, 4.68], [-2.13, 6.65, 5.34], [-4.23, 11.3, 6.03], [-2.13, 9.3, 6.68], [-4.24, 7.31, 7.34], [-2.14, 11.96, 8.0], [-4.24, 9.97, 8.67], [-2.15, 7.97, 9.33], [-4.26, 12.63, 10.0], [-2.15, 10.64, 10.65], [-4.26, 8.64, 11.3], [-2.16, 6.63, 11.99], [-4.26, 11.32, 12.66], [-2.17, 9.33, 13.23], [-4.31, 7.29, 13.93], [-2.15, 11.96, 14.75], [-4.31, 10.0, 15.24], [-2.31, 8.1, 15.74], [-4.3, 6.19, 16.64], [-4.11, 8.03, 19.27], [-2.01, 9.96, 20.0], [-4.13, 11.93, 20.53], [-2.02, 7.26, 21.25], [-4.13, 9.29, 21.98], [-2.05, 11.3, 22.63], [-4.14, 6.63, 23.28], [-2.05, 8.62, 23.96], [-4.15, 10.63, 24.63], [-2.06, 5.98, 25.3], [-4.16, 7.97, 25.96], [-2.06, 9.96, 26.62], [-4.17, 5.32, 27.3], [-2.07, 7.3, 27.95], [-4.18, 9.3, 28.6], [-2.08, 11.3, 29.29], [-4.18, 6.64, 29.96], [-2.08, 8.63, 30.57], [-4.19, 10.63, 31.25], [-2.09, 6.0, 32.04], [-4.2, 7.98, 32.56], [-0.01, 3.33, 2.07], [2.09, 1.34, 2.6], [-0.01, 5.98, 3.38], [2.08, 3.98, 4.06], [-0.02, 1.98, 4.68], [2.08, 0.0, 5.34], [-0.03, 4.65, 6.03], [2.07, 2.65, 6.68], [-0.04, 0.66, 7.34], [2.06, 5.32, 8.01], [-0.04, 3.32, 8.67], [2.05, 1.32, 9.33], [-0.05, 5.98, 10.0], [2.05, 3.99, 10.65], [-0.06, 1.99, 11.31], [2.03, -0.02, 11.99], [-0.06, 4.66, 12.64], [2.04, 2.67, 13.26], [-0.06, 0.65, 13.96], [2.02, 5.33, 14.8], [-0.05, 3.31, 15.2], [2.03, 1.44, 15.94], [-0.04, -0.46, 16.65], [2.06, -0.47, 18.64], [0.03, 1.43, 19.35], [2.18, 3.31, 20.02], [0.06, 5.31, 20.58], [2.16, 0.66, 21.3], [0.06, 2.66, 22.01], [2.17, 4.65, 22.63], [0.05, -0.01, 23.29], [2.16, 1.98, 23.97], [0.05, 3.99, 24.64], [2.15, -0.67, 25.3], [0.04, 1.32, 25.96], [2.14, 3.32, 26.62], [0.04, -1.33, 27.3], [2.13, 0.66, 27.95], [0.03, 2.66, 28.6], [2.13, 4.66, 29.29], [0.02, -0.01, 29.96], [2.12, 1.98, 30.57], [0.01, 3.98, 31.25], [2.11, -0.65, 32.04], [0.01, 1.34, 32.56], [-0.01, 9.98, 2.07], [2.09, 7.99, 2.6], [-0.01, 12.63, 3.38], [2.08, 10.62, 4.07], [-0.02, 8.63, 4.68], [2.08, 6.65, 5.34], [-0.03, 11.3, 6.03], [2.07, 9.3, 6.69], [-0.04, 7.31, 7.34], [2.06, 11.96, 8.01], [-0.04, 9.96, 8.68], [2.06, 7.97, 9.34], [-0.05, 12.62, 10.0], [2.05, 10.62, 10.67], [-0.05, 8.62, 11.33], [2.04, 6.63, 12.02], [-0.06, 11.3, 12.67], [2.02, 9.29, 13.31], [-0.08, 7.26, 14.04], [2.03, 11.93, 14.76], [-0.09, 9.96, 15.3], [2.0, 8.03, 16.02], [-1.06, 7.07, 17.65], [2.19, 6.2, 18.65], [0.2, 8.1, 19.56], [2.2, 10.0, 20.06], [0.05, 11.96, 20.55], [2.21, 7.3, 21.37], [0.06, 9.33, 22.06], [2.16, 11.32, 22.64], [0.06, 6.63, 23.31], [2.16, 8.64, 24.0], [0.05, 10.64, 24.65], [2.15, 5.97, 25.3], [0.04, 7.97, 25.96], [2.14, 9.97, 26.63], [0.04, 5.31, 27.29], [2.13, 7.3, 27.95], [0.03, 9.3, 28.61], [2.13, 11.3, 29.29], [0.02, 6.64, 29.96], [2.12, 8.63, 30.57], [0.01, 10.63, 31.25], [2.11, 6.0, 32.04], [0.01, 7.98, 32.56], [4.2, 9.98, 2.07], [6.3, 7.99, 2.6], [4.19, 12.63, 3.38], [6.29, 10.62, 4.06], [4.18, 8.63, 4.68], [6.28, 6.65, 5.34], [4.18, 11.3, 6.03], [6.27, 9.3, 6.68], [4.17, 7.31, 7.34], [6.27, 11.96, 8.01], [4.16, 9.96, 8.68], [6.26, 7.97, 9.34], [4.15, 12.62, 10.0], [6.25, 10.63, 10.66], [4.14, 8.63, 11.33], [6.25, 6.64, 12.0], [4.13, 11.29, 12.67], [6.24, 9.31, 13.29], [4.14, 7.3, 13.99], [6.25, 11.96, 14.72], [4.12, 9.95, 15.28], [6.27, 8.08, 15.95], [4.24, 6.18, 16.66], [6.34, 6.19, 18.65], [4.27, 8.09, 19.36], [6.36, 9.96, 20.09], [4.28, 11.98, 20.5], [6.36, 7.3, 21.34], [4.26, 9.32, 22.03], [6.36, 11.3, 22.66], [4.27, 6.63, 23.31], [6.36, 8.64, 23.99], [4.25, 10.64, 24.65], [6.35, 5.98, 25.3], [4.25, 7.97, 25.96], [6.35, 9.97, 26.63], [4.24, 5.31, 27.29], [6.34, 7.3, 27.95], [4.23, 9.3, 28.61], [6.33, 11.3, 29.29], [4.23, 6.64, 29.96], [6.32, 8.63, 30.57], [4.22, 10.63, 31.25], [6.32, 6.0, 32.04], [4.21, 7.98, 32.56]]}, "notes_on_the_results": {"doubts": ["For the O vacancy, at the boundary: the final single point at its highest point along [001] is magnetic, which lowers it by 0.09 eV in r²SCAN, and it wasn't relaxed in that state.", "For the O vacancy, at the boundary: the final single point at its highest point along [1-30] is magnetic, which lowers it by 0.11 eV in r²SCAN, and it wasn't relaxed in that state.", "For the O vacancy, in the perfect crystal: the final single point at its highest point in any direction is magnetic, which lowers it by 0.16 eV in r²SCAN, and it wasn't relaxed in that state."]}, "run_times": ["search for forms and paths on the learned potential PET-MAD (391 atoms): 7,866 s on 16 vCPUs (AMD EPYC).", "r²SCAN relaxations of forms, paths and saddles in the DFT code, 36 runs (391 atoms): 225 to 19,877 s each on 16 vCPUs (AMD EPYC, Intel Xeon, Intel Xeon 6975P-C).", "search for forms and paths on the learned potential PET-MAD, 11 runs (127 to 391 atoms): 3 to 4,964 s each on 8 vCPUs (AMD EPYC, Intel Xeon).", "r²SCAN single point, with a search for lower electronic states, in the DFT code, 11 runs (391 atoms): 24 to 103 s each on one H100.", "HSE06 stresses of the perfect crystal, for its lattice, in the DFT code (2 atoms): 10 s on 16 vCPUs (Intel Xeon).", "HSE06 single point, with a search for lower electronic states, in the DFT code, 5 runs (391 atoms): 98 to 187 s each on one H100.", "r²SCAN electronic permittivity of the perfect crystal (2 atoms): 8 s on 16 vCPUs (Intel Xeon).", "DD-PBE0 stresses of the perfect crystal, for its lattice, in the DFT code (2 atoms): 11 s on 16 vCPUs (AMD EPYC).", "DD-PBE0 single point, with a search for lower electronic states, in the DFT code, 5 runs (391 atoms): 150 to 290 s each on one H100.", "PBEsol stresses of the perfect crystal, for its lattice, in the DFT code (2 atoms): 7 s on 16 vCPUs (Intel Xeon).", "PBEsol single point, with a search for lower electronic states, in the DFT code, 5 runs (391 atoms): 20 to 27 s each on one H100.", "r²SCAN single point, with a search for lower electronic states, in the DFT code (392 atoms): 20 s on one H200.", "HSE06 single point, with a search for lower electronic states, in the DFT code, 4 runs (127 to 392 atoms): 18 to 90 s each on one H200.", "DD-PBE0 single point, with a search for lower electronic states, in the DFT code, 4 runs (127 to 392 atoms): 20 to 123 s each on one H200.", "PBEsol single point, with a search for lower electronic states, in the DFT code (392 atoms): 17 s on one H200.", "r²SCAN band edges of the perfect crystal (2 atoms): 8 s on 16 vCPUs (Intel Xeon).", "HSE06 band edges of the perfect crystal (2 atoms): 7 s on 16 vCPUs (Intel Xeon).", "DD-PBE0 band edges of the perfect crystal (2 atoms): 8 s on 16 vCPUs (AMD EPYC).", "PBEsol band edges of the perfect crystal (2 atoms): 5 s on 16 vCPUs (Intel Xeon).", "r²SCAN relaxations of forms, paths and saddles in the DFT code, 2 runs (127 atoms): 193 to 607 s each on 8 vCPUs (AMD EPYC, Intel Xeon).", "r²SCAN single point, with a search for lower electronic states, in the DFT code, 3 runs (127 to 128 atoms): 202 to 1,209 s each on 8 vCPUs (AMD EPYC, Intel Xeon).", "PBEsol single point, with a search for lower electronic states, in the DFT code, 3 runs (127 to 128 atoms): 144 to 320 s each on 8 vCPUs (AMD EPYC, Intel Xeon)."]}